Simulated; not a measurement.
{"reaction": "Ru(C2H5)Cp(CO)2 + SiH2I2 → RuCpI(CO)2 + SiH2ICH2CH3", "what": "Exchange of ligands in the gas: C2H5 on Ru changes places with I on the Si of SiH2I2.", "abbreviations": {"Cp": "cyclopentadienyl, C5H5"}, "about": "One reaction of two uncharged molecules in the gas. The first is a precursor for atomic layer or chemical vapour deposition, a fragment of one or the product of its earlier exchanges, and the other a co-reactant, etchant, by-product or radical that it may meet. Such reactions run where doses overlap, and are only analogues of those on a surface. The reaction was listed by rule, so the same pair may react faster in another way, and its molecules may never have been made. Each is taken as a monomer, though some, such as BH3 and many of Al's, dimerise. Formulas show which atoms are joined, and no multiple bonds.", "method": {"program": "PySCF 2.15.1, in Gaussian basis sets with density fitting. Elements beyond Kr have scalar-relativistic core potentials, and lighter ones no relativity.", "search": "The learned potential OrbMol-v2 searched each molecule's shapes, conformers and spins. It sought the path from random guesses with the bonds half made, and by drawing the free molecules together, and followed each saddle down on both sides. Isomers of one complex are taken to interconvert freely.", "structures": "The lowest few forms of each molecule and the lowest path's saddles were relaxed in ωB97X-D3(BJ), in def2-TZVP with def2-SVP on C and H. So were that path's intermediates, and the reactants' complex and the deepest one where the potential binds them by over 34 kJ/mol, in one whole spin. That functional also gave the harmonic vibrations (by finite differences), the dipoles, the Mayer bond orders and the Hirshfeld charges, whose free atoms are spherical, spin-restricted Hartree–Fock ones.", "energies": "Single points on those structures in def2-TZVPD, with no counterpoise correction. ωB97M-V is the main method, and each molecule has the spin that is lowest in it. Open shells are unrestricted, and so is a singlet saddle, pair's complex or molecule with a partly filled d shell, where ωB97X-D3(BJ) finds that lower. Those states were tested for stability only in that functional, from which the others start. The d⁰ molecules of Cr, Ru and Os were tested too, unless a doubt says otherwise, but are taken as open shells only where all four functionals prefer that by 8 kJ/mol or more, since exact exchange favours it. Other singlet molecules are restricted and untested. r²SCAN has no exact exchange, and usually puts barriers too low. Spin–orbit coupling is left out, but for the levels of free O, OH and halogen atoms, which are from separate first-order PBE0 runs in our DFT code.", "thermal_terms": "Ideal gases at 1 bar, of rigid rotors with unscaled harmonic vibrations, each in one conformer. The entropy of modes under about 100 cm⁻¹ is damped by Grimme's formula. All the methods share these terms."}, "known_errors": ["Against measurements on small molecules, ωB97M-V missed three of our five marks. Its reaction enthalpies are off by 7 kJ/mol on average (8%) in 27 cases with no transition metal, which passed, and by 20 (24%) in 14 with one, which missed. Its 16 rates of abstraction are off threefold on average, which passed. Its 12 other rates are off twentyfold, and their changes between like cases by 106%, which missed. The worst are its only two of transition metals: Ti(NMe2)4 with NH3 is ten million times too slow, for no known reason, and Fe(CO)4 with H2, which changes spin, 20,000 times too fast. Its 20 activation energies are off by 7 kJ/mol (42%), which missed. In that order CCSD(T), which lacks that Ti case, is off by 6%, 16%, elevenfold, eightfold and 21%. Four more cases have no calculated rate. Nearly all the rates are of silanes and germanes, and none is of Mo, W, Ru, Rh or Ir, nor of an exchange between centres, a silylation, an addition to an oxo or a transfer of O.", "In 47 random cases with a rate, most of them small, a separate search from other random starts gave one over ten times higher in 1 (2%), by 300,000 times, and over ten times lower in 2.", "DFT refines only the potential's lowest saddle for a stage, unless that fails. "], "molecules": {"Ru(C2H5)Cp(CO)2": {"spin": "singlet", "reacting_bonds": ["Ru–C 2.13 Å, order 0.91"], "charges_e": ["Ru +0.33"], "dipole_D": 2.94, "symmetry_number": 1}, "SiH2I2": {"spin": "singlet", "reacting_bonds": ["Si–I 2.41 Å, order 1.18"], "charges_e": ["Si +0.24"], "dipole_D": 0.84, "symmetry_number": 2}, "RuCpI(CO)2": {"spin": "singlet", "reacting_bonds": ["Ru–I 2.65 Å, order 0.92"], "charges_e": ["Ru +0.29"], "dipole_D": 5.83, "symmetry_number": 1}, "SiH2ICH2CH3": {"spin": "singlet", "reacting_bonds": ["Si–C 1.86 Å, order 1.09"], "charges_e": ["Si +0.30"], "dipole_D": 2.01, "symmetry_number": 1}}, "reaction_enthalpy_at_298_K_kJ_mol": {"ωB97M-V": -78.1, "PW6B95-D3(BJ)": -73.8, "PBE0-D3(BJ)": -71.3, "r²SCAN-D4": -61.1, "range": "17.0 kJ/mol, 24% of their mean size", "signs": "agree"}, "of_which_zero_point_kJ_mol": -0.2, "reaction_entropy_at_298_K_J_mol_K": 10.9, "ωB97M-V_reaction_free_energy_at_1_bar_kJ_mol": {"100 °C": -82.0, "200 °C": -82.8, "300 °C": -83.6, "400 °C": -84.4}, "paths": [{"whole_spin": "singlet", "tries": 224, "path": "The lowest found, which DFT didn't confirm whole, so it has no rate. A lower one may exist.", "stages": [{"saddle_between": "the reactants' complex and an intermediate that of the reacting bonds has only the old Ru–C and the new Si–C, by descents in DFT", "imaginary_mode_cm-1": "93i", "enthalpy_over_the_free_reactants_at_298_K_kJ_mol": {"ωB97M-V": 143.8, "PW6B95-D3(BJ)": 138.7, "PBE0-D3(BJ)": 137.6, "r²SCAN-D4": 147.1, "range": "9.5 kJ/mol, 7% of their mean size", "signs": "agree"}, "of_which_zero_point_kJ_mol": 1.1, "entropy_at_298_K_J_mol_K": -198.1, "parting": ["Ru–C 2.49 Å, order 0.42", "Si–I 2.69 Å, order 0.74"], "forming": ["Ru–I 4.01 Å, order 0.06", "Si–C 2.00 Å, order 0.83"], "charge_on_the_first_reactants_atoms_e": 0.49, "structure_Å": "Ru 0.00 0.00 0.00; C 2.44 0.49 0.13; H 1.54 0.43 0.84; H 2.65 -0.36 -0.53; C 2.70 1.86 -0.48; H 2.20 2.04 -1.44; H 2.41 2.65 0.22; H 3.79 1.97 -0.66; C -0.08 -2.17 0.41; H 0.63 -2.91 0.03; C 0.02 -1.48 1.67; H 0.85 -1.53 2.37; C -1.11 -0.64 1.81; H -1.30 0.02 2.65; C -1.93 -0.80 0.63; H -2.89 -0.31 0.44; C -1.30 -1.76 -0.21; H -1.68 -2.10 -1.17; C 0.33 0.13 -1.87; O 0.49 0.16 -2.99; C -0.45 1.85 0.15; O -0.78 2.93 0.27; I 5.41 0.55 3.43; Si 3.65 0.09 1.66; H 3.21 -1.29 1.99; H 4.76 0.03 0.65; I 1.92 1.47 3.19"}]}], "doubts": ["Some of these results are doubtful; see the notes after them."], "notes_on_the_results": {"doubts": ["On the potential the singlet saddle's descent towards the reactants stops in a strained form, about 130 kJ/mol over them. The way between the two wasn't sought, so the barrier may be higher.", "In DFT the singlet path stops at an intermediate, and the rest of the way wasn't followed, so a higher saddle may have been missed."]}, "run_times": ["search over shapes, conformers and spins, with the learned potential OrbMol-v2, 4 runs (5 to 22 atoms): 13 to 219 s each on 4 vCPUs (AMD EPYC).", "ωB97X-D3(BJ) relaxations and vibrations, and single points in four functionals, in PySCF, 2 runs (16 to 22 atoms): 2,724 to 4,046 s each on 8 vCPUs (AMD EPYC).", "ωB97X-D3(BJ) relaxations and vibrations, and single points in four functionals, in PySCF, 2 runs (5 to 11 atoms): 118 to 333 s each on 4 vCPUs (AMD EPYC).", "search for a reaction's path, with the learned potential OrbMol-v2, 2 runs (27 atoms): 1,935 to 2,006 s each on 16 vCPUs (AMD EPYC).", "ωB97X-D3(BJ) saddle search and vibrations, and single points in four functionals, in PySCF (27 atoms): 21,227 s on 16 vCPUs (AMD EPYC)."]}